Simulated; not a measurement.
{"series": "Local modes of an atom on a site of S in bulk 2H-WS₂", "what_changes": "the atom, with its charge", "about": "These values are gathered from the members' own records, and the series may have further members that aren't given here. A pair of members is compared in the methods that have both. The methods disagree on it if two put it in opposite orders, each by more than any stated margin, and it's otherwise too close to tell if one is within that margin. Signs are counted likewise. A percentage is null where the mean size is within the margin. Agreement between methods doesn't show that they're right.", "quantities": [{"quantity": "the harmonic wavenumber of the highest local vibrational mode of the defect's light atoms and their neighbours, in cm⁻¹", "methods_and_checks": ["Plane-wave PAW DFT in VASP, by finite displacements, in cells of 64 to 224 sites. Each method relaxes the defect itself, on one fixed lattice. A mode counts as local only outside the host's phonon bands, so a defect with none may still vibrate faster than one whose mode lies in a gap between them. Another method's value is for the mode that is highest in r²SCAN, though it may not be that method's own highest. It's r²SCAN's value times their ratio, which may be from a smaller cell or fewer k-points. A small v is a vacancy. For modes of heavier atoms, r²SCAN passed a check against 45 measured lines in semiconductors, with none in an oxide. It found no mode for one. Its harmonic values of the rest were 2.0% off on average and 9% at worst, and its changes between defects in one host were 8% off, with the right sign in 269 of the 270 that were over 3%. HSE06 was about 2% off, and PBEsol and RPBE 3 to 4% too low."], "members": [{"member": "C_S(-1)", "note": "In r²SCAN it lies 41% above the host's phonon bands. The light atom with the largest share is C (96%), which is nearest to W at 2.05 Å and W at 2.05 Å.", "r²SCAN": 632.0, "HSE06": 633.0, "PBEsol": 627.0, "RPBE": 620.0}, {"member": "C_S(-2)", "note": "In r²SCAN it lies 43% above the host's phonon bands. The light atom with the largest share is C (96%), which is nearest to W at 2.03 Å and W at 2.03 Å.", "r²SCAN": 641.0, "HSE06": 644.0, "PBEsol": 633.0, "RPBE": 627.0}, {"member": "C_S(0)", "note": "In r²SCAN it lies 47% above the host's phonon bands. The light atom with the largest share is C (96%), which is nearest to W at 2.02 Å and W at 2.02 Å.", "r²SCAN": 661.0, "HSE06": 666.0, "PBEsol": 653.0, "RPBE": 647.0}, {"member": "N_S(-1)", "note": "In r²SCAN it lies 34% above the host's phonon bands. The light atom with the largest share is N (90%), which is nearest to W at 2.02 Å and W at 2.02 Å.", "r²SCAN": 602.0, "HSE06": 611.0, "PBEsol": 588.0, "RPBE": 580.0}, {"member": "N_S(0)", "note": "In r²SCAN it lies 37% above the host's phonon bands. The light atom with the largest share is N (91%), which is nearest to W at 2.01 Å and W at 2.01 Å.", "r²SCAN": 615.0, "HSE06": 626.0, "PBEsol": 600.0, "RPBE": 594.0}], "agreement": {"margin": 10.0, "all methods": {"on_each_member's_sign": {"agree": 5, "disagree": 0}, "on_each_pair's_order": {"agree": 8, "disagree": 0, "too_close_to_tell": 2}}, "HSE06 against r²SCAN": {"on_each_member's_sign": {"agree": 5, "disagree": 0}, "on_each_pair's_order": {"agree": 8, "disagree": 0, "too_close_to_tell": 2}, "mean_difference": 5.8, "mean_absolute_difference_as_percent_of_the_mean_size": 0.9, "mean_absolute_difference_in_changes_between_members_as_percent_of_their_mean_size": 18.1}, "PBEsol against r²SCAN": {"on_each_member's_sign": {"agree": 5, "disagree": 0}, "on_each_pair's_order": {"agree": 9, "disagree": 0, "too_close_to_tell": 1}, "mean_difference": -10.0, "mean_absolute_difference_as_percent_of_the_mean_size": 1.6, "mean_absolute_difference_in_changes_between_members_as_percent_of_their_mean_size": 18.1}, "RPBE against r²SCAN": {"on_each_member's_sign": {"agree": 5, "disagree": 0}, "on_each_pair's_order": {"agree": 9, "disagree": 0, "too_close_to_tell": 1}, "mean_difference": -16.6, "mean_absolute_difference_as_percent_of_the_mean_size": 2.6, "mean_absolute_difference_in_changes_between_members_as_percent_of_their_mean_size": 18.8}}}]}